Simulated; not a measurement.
{"reaction": "Co(tmeda)Cl2 + CH3OH → Co(tmeda)(CH3O)Cl + HCl", "what": "Protolysis in the gas: the CH3O of CH3OH takes the place of Cl on Co, and that leaves with its H.", "abbreviations": {"tmeda": "tetramethylethylenediamine, C6H16N2"}, "about": "One reaction of two uncharged molecules in the gas. The first is a precursor for atomic layer or chemical vapour deposition, a fragment of one or the product of its earlier exchanges, and the other a co-reactant, etchant, by-product or radical that it may meet. Such reactions run where doses overlap, and are only analogues of those on a surface. The reaction was listed by rule, so the same pair may react faster in another way, and its molecules may never have been made. Each is taken as a monomer, though some, such as BH3 and many of Al's, dimerise. Formulas show which atoms are joined, and no multiple bonds.", "method": {"program": "PySCF 2.15.1, in Gaussian basis sets with density fitting. Elements beyond Kr have scalar-relativistic core potentials, and lighter ones no relativity.", "search": "The learned potential OrbMol-v2 searched each molecule's shapes, conformers and spins. It sought the path from random guesses with the bonds half made, and by drawing the free molecules together, and followed each saddle down on both sides. Isomers of one complex are taken to interconvert freely.", "structures": "The lowest few forms of each molecule and the lowest path's saddles were relaxed in ωB97X-D3(BJ), in def2-TZVP with def2-SVP on C and H. So were that path's intermediates, and the reactants' complex and the deepest one where the potential binds them by over 34 kJ/mol, in one whole spin. That functional also gave the harmonic vibrations (by finite differences), the dipoles, the Mayer bond orders and the Hirshfeld charges, whose free atoms are spherical, spin-restricted Hartree–Fock ones.", "energies": "Single points on those structures in def2-TZVPD, with no counterpoise correction. ωB97M-V is the main method, and each molecule has the spin that is lowest in it. Open shells are unrestricted, and so is a singlet saddle, pair's complex or molecule with a partly filled d shell, where ωB97X-D3(BJ) finds that lower. Those states were tested for stability only in that functional, from which the others start. The d⁰ molecules of Cr, Ru and Os were tested too, unless a doubt says otherwise, but are taken as open shells only where all four functionals prefer that by 8 kJ/mol or more, since exact exchange favours it. Other singlet molecules are restricted and untested. r²SCAN has no exact exchange, and usually puts barriers too low. Spin–orbit coupling is left out, but for the levels of free O, OH and halogen atoms, which are from separate first-order PBE0 runs in our DFT code.", "thermal_terms": "Ideal gases at 1 bar, of rigid rotors with unscaled harmonic vibrations, each in one conformer. The entropy of modes under about 100 cm⁻¹ is damped by Grimme's formula. All the methods share these terms.", "rates": "Transition-state theory from the free reactants over each saddle, with Eckart's tunnelling. That is in series with their meeting, as hard spheres 5 Å across, and with the products' parting, by detailed balance with such a meeting (or for a single product, with its falling apart at kT/h). They're forward rates, in the limit of high pressure, with any complex in a steady state. An error of 10 kJ/mol changes one eightfold at 300 °C. The shared entropies' error can be tenfold too, and isn't in the spread."}, "known_errors": ["Against measurements on small molecules, ωB97M-V missed three of our five marks. Its reaction enthalpies are off by 7 kJ/mol on average (8%) in 27 cases with no transition metal, which passed, and by 20 (24%) in 14 with one, which missed. Its 16 rates of abstraction are off threefold on average, which passed. Its 12 other rates are off twentyfold, and their changes between like cases by 106%, which missed. The worst are its only two of transition metals: Ti(NMe2)4 with NH3 is ten million times too slow, for no known reason, and Fe(CO)4 with H2, which changes spin, 20,000 times too fast. Its 20 activation energies are off by 7 kJ/mol (42%), which missed. In that order CCSD(T), which lacks that Ti case, is off by 6%, 16%, elevenfold, eightfold and 21%. Four more cases have no calculated rate. Nearly all the rates are of silanes and germanes, and none is of Mo, W, Ru, Rh or Ir, nor of an exchange between centres, a silylation, an addition to an oxo or a transfer of O.", "In 47 random cases with a rate, most of them small, a separate search from other random starts gave one over ten times higher in 1 (2%), by 300,000 times, and over ten times lower in 2.", "DFT refines only the potential's lowest saddle for a stage, unless that fails. "], "molecules": {"Co(tmeda)Cl2": {"spin": "quartet", "reacting_bonds": ["Co–Cl 2.21 Å, order 0.85"], "charges_e": ["Co +0.26"], "dipole_D": 8.75, "symmetry_number": 2}, "CH3OH": {"spin": "singlet", "reacting_bonds": ["H–O 0.96 Å, order 0.98"], "dipole_D": 1.78, "symmetry_number": 1}, "Co(tmeda)(CH3O)Cl": {"spin": "quartet", "reacting_bonds": ["Co–O 1.84 Å, order 0.79"], "charges_e": ["Co +0.28"], "dipole_D": 7.45, "symmetry_number": 1}, "HCl": {"spin": "singlet", "reacting_bonds": ["H–Cl 1.28 Å, order 0.99"], "dipole_D": 1.26, "symmetry_number": 1}}, "reaction_enthalpy_at_298_K_kJ_mol": {"ωB97M-V": 94.9, "PW6B95-D3(BJ)": 95.6, "PBE0-D3(BJ)": 97.2, "r²SCAN-D4": 85.8, "range": "11.4 kJ/mol, 12% of their mean size", "signs": "agree"}, "of_which_zero_point_kJ_mol": -13.3, "reaction_entropy_at_298_K_J_mol_K": -9.5, "ωB97M-V_reaction_free_energy_at_1_bar_kJ_mol": {"100 °C": 99.0, "200 °C": 100.4, "300 °C": 101.9, "400 °C": 103.3}, "paths": [{"whole_spin": "quartet", "tries": 72, "path": "The lowest found. A lower one may exist.", "stages": [{"no_barrier": "On the potential the free products can fall together into the reactants' complex with no barrier. ωB97X-D3(BJ) single points at 21 places on that approach, from +3 to -161 kJ/mol over those molecules in their lowest spins, show none over 4 kJ/mol, though one between two of them wouldn't show, and that functional and basis tend to bind more than ωB97M-V does."}], "lowest_complexes_found": [{"what": "the reactants' complex", "enthalpy_over_the_free_reactants_at_298_K_kJ_mol": {"ωB97M-V": -50.7, "PW6B95-D3(BJ)": -47.9, "PBE0-D3(BJ)": -42.7, "r²SCAN-D4": -44.8, "range": "8.0 kJ/mol, 17% of their mean size", "signs": "agree"}, "entropy_at_298_K_J_mol_K": -161.5, "parting": ["Co–Cl 2.28 Å, order 0.74", "H–O 0.97 Å, order 0.91"], "forming": ["Co–O 2.35 Å, order 0.21", "H–Cl 2.26 Å, order 0.09"], "charge_on_the_first_reactants_atoms_e": -0.07, "spin_on_them": 2.97}]}], "rates": {"no_saddle": "The methods enter only by the reaction's free energy, so their agreement says nothing of the rate's error.", "°C": [100, 200, 300, 400], "log10_rate_constant_cm3_per_molecule_and_s": {"ωB97M-V": [-23.3, -20.4, -18.6, -17.3], "PW6B95-D3(BJ)": [-23.4, -20.5, -18.7, -17.3], "PBE0-D3(BJ)": [-23.6, -20.7, -18.8, -17.5], "r²SCAN-D4": [-22.0, -19.4, -17.8, -16.6], "range": [1.6, 1.3, 1.0, 0.9]}, "ωB97M-V_log10_chance_per_collision": [-13.9, -11.1, -9.3, -8.0], "ωB97M-V_limited_at_300_°C_by": "the products' parting, so this is only a ceiling, and the need to line up can make the real rate far lower"}, "run_times": ["search over shapes, conformers and spins, with the learned potential OrbMol-v2, 2 runs (27 to 31 atoms): 89 to 135 s each on 16 vCPUs (AMD EPYC, Intel Xeon).", "ωB97X-D3(BJ) relaxations and vibrations, and single points in four functionals, in PySCF, 2 runs (27 to 31 atoms): 9,818 to 9,839 s each on 16 vCPUs (AMD EPYC).", "search over shapes, conformers and spins, with the learned potential OrbMol-v2, 2 runs (2 to 6 atoms): 10 to 12 s each on 4 vCPUs (AMD EPYC).", "ωB97X-D3(BJ) relaxations and vibrations, and single points in four functionals, in PySCF, 2 runs (2 to 6 atoms): 8 to 31 s each on 4 vCPUs (AMD EPYC).", "search for a reaction's path, with the learned potential OrbMol-v2 (33 atoms): 1,571 s on 16 vCPUs (AMD EPYC).", "ωB97X-D3(BJ) single points along a path, in PySCF (33 atoms): 13,416 s on 16 vCPUs (AMD EPYC).", "ωB97X-D3(BJ) relaxation of a complex, its vibrations, and single points in four functionals, in PySCF (33 atoms): 13,061 s on 16 vCPUs (AMD EPYC)."]}